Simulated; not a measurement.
{"series": "Paramagnetic B on a cation's site, where that cation's formal charge and the defect's charge add to +4, with S = 1/2", "what_changes": "the host or the site, and with them perhaps the atom that holds the spin", "about": "These values are gathered from the members' own records, and the series may have further members that aren't given here. A pair of members is compared in the methods that have both. The methods disagree on it if two put it in opposite orders, each by more than any stated margin, and it's otherwise too close to tell if one is within that margin. Signs are counted likewise. A percentage is null where the mean size is within the margin. Agreement between methods doesn't show that they're right.", "quantities": [{"quantity": "the isotropic hyperfine coupling of ¹¹B, in MHz", "methods_and_checks": ["These are calculated by DFT in VASP, in HSE06, a dielectric-dependent PBE0, r²SCAN and PBEsol, all at HSE06's static structure, with no spin–orbit coupling. Even in the hybrids, a small isotropic part can be off by tens of per cent or more for that reason, as each record's tests on radicals show. Each cell has one k-point. For the same spin density a coupling goes as 1/S. Against measured couplings, HSE06's median error in size was 7% for nuclei other than transition-metal guests' own, which passed our check, and 39% for those, which missed it: d³ and d⁵ ions were too small, and the d⁷ and d⁸ ions of Co, Ni and Cu too large."], "members": [{"member": "B_Al(+1) in wurtzite AlN", "HSE06": -0.32, "DD-PBE0": -0.27, "r²SCAN": -0.36, "PBEsol": 1.81}, {"member": "B_Ga(+1) in wurtzite GaN", "HSE06": -0.3, "DD-PBE0": -0.09, "r²SCAN": -0.53, "PBEsol": 0.78}, {"member": "B_Ge(0) in quartz-type GeO₂", "HSE06": -0.22, "DD-PBE0": -0.15, "r²SCAN": -0.47, "PBEsol": -0.84}, {"member": "B_Hf(0) in monoclinic HfO₂", "HSE06": -0.03, "DD-PBE0": -0.02, "r²SCAN": -0.03, "PBEsol": 0.02}, {"member": "B_Si(0) in hafnon, HfSiO₄", "HSE06": -13.4, "DD-PBE0": -13.4, "r²SCAN": -15.7, "PBEsol": -13.0}, {"member": "B_Si(0) in orthorhombic Si₂N₂O", "HSE06": -11.5, "DD-PBE0": -11.9, "r²SCAN": -13.1, "PBEsol": -9.26}, {"member": "B_Si(0) in α-quartz SiO₂", "HSE06": -0.19, "DD-PBE0": 0.0, "r²SCAN": -0.34, "PBEsol": -1.06}, {"member": "B_Si(0) in β-Si₃N₄", "HSE06": -13.3, "DD-PBE0": -13.3, "r²SCAN": -14.6, "PBEsol": -9.1}], "agreement": {"margin": 1.0, "all methods": {"on_each_member's_sign": {"agree": 3, "disagree": 0, "too_close_to_tell": 5}, "on_each_pair's_order": {"agree": 16, "disagree": 0, "too_close_to_tell": 12}}, "DD-PBE0 against HSE06": {"on_each_member's_sign": {"agree": 3, "disagree": 0, "too_close_to_tell": 5}, "on_each_pair's_order": {"agree": 17, "disagree": 0, "too_close_to_tell": 11}, "mean_difference": 0.0162, "mean_absolute_difference_as_percent_of_the_mean_size": 2.4, "mean_absolute_difference_in_changes_between_members_as_percent_of_their_mean_size": 2.8}, "r²SCAN against HSE06": {"on_each_member's_sign": {"agree": 3, "disagree": 0, "too_close_to_tell": 5}, "on_each_pair's_order": {"agree": 17, "disagree": 0, "too_close_to_tell": 11}, "mean_difference": -0.734, "mean_absolute_difference_as_percent_of_the_mean_size": 15.0, "mean_absolute_difference_in_changes_between_members_as_percent_of_their_mean_size": 14.2}, "PBEsol against HSE06": {"on_each_member's_sign": {"agree": 3, "disagree": 0, "too_close_to_tell": 5}, "on_each_pair's_order": {"agree": 16, "disagree": 0, "too_close_to_tell": 12}, "mean_difference": 1.08, "mean_absolute_difference_as_percent_of_the_mean_size": 29.5, "mean_absolute_difference_in_changes_between_members_as_percent_of_their_mean_size": 29.4}}}, {"quantity": "the net spin in the space that is nearer to the guest than to any other atom, in electrons", "methods_and_checks": ["These are calculated by DFT in VASP, in HSE06, a dielectric-dependent PBE0, r²SCAN and PBEsol, all at HSE06's static structure, with no spin–orbit coupling. Even in the hybrids, a small isotropic part can be off by tens of per cent or more for that reason, as each record's tests on radicals show. Each cell has one k-point. For the same spin density a coupling goes as 1/S. Against measured couplings, HSE06's median error in size was 7% for nuclei other than transition-metal guests' own, which passed our check, and 39% for those, which missed it: d³ and d⁵ ions were too small, and the d⁷ and d⁸ ions of Co, Ni and Cu too large."], "members": [{"member": "B_Al(+1) in wurtzite AlN", "HSE06": 0.002, "DD-PBE0": 0.001, "r²SCAN": -0.001, "PBEsol": 0.003}, {"member": "B_Ga(+1) in wurtzite GaN", "HSE06": 0.0, "DD-PBE0": -0.001, "r²SCAN": -0.004, "PBEsol": -0.001}, {"member": "B_Ge(0) in quartz-type GeO₂", "HSE06": -0.002, "DD-PBE0": -0.002, "r²SCAN": -0.002, "PBEsol": -0.002}, {"member": "B_Hf(0) in monoclinic HfO₂", "HSE06": 0.0, "DD-PBE0": 0.0, "r²SCAN": 0.0, "PBEsol": 0.0}, {"member": "B_Si(0) in hafnon, HfSiO₄", "HSE06": -0.014, "DD-PBE0": -0.014, "r²SCAN": -0.017, "PBEsol": -0.013}, {"member": "B_Si(0) in orthorhombic Si₂N₂O", "HSE06": -0.013, "DD-PBE0": -0.013, "r²SCAN": -0.016, "PBEsol": -0.01}, {"member": "B_Si(0) in α-quartz SiO₂", "HSE06": -0.002, "DD-PBE0": -0.002, "r²SCAN": -0.003, "PBEsol": -0.003}, {"member": "B_Si(0) in β-Si₃N₄", "HSE06": -0.011, "DD-PBE0": -0.011, "r²SCAN": -0.013, "PBEsol": -0.007}], "agreement": {"margin": 0.02, "all methods": {"on_each_member's_sign": {"agree": 0, "disagree": 0, "too_close_to_tell": 8}, "on_each_pair's_order": {"agree": 0, "disagree": 0, "too_close_to_tell": 28}}, "DD-PBE0 against HSE06": {"on_each_member's_sign": {"agree": 0, "disagree": 0, "too_close_to_tell": 8}, "on_each_pair's_order": {"agree": 0, "disagree": 0, "too_close_to_tell": 28}, "mean_difference": -0.00025, "mean_absolute_difference_as_percent_of_the_mean_size": null, "mean_absolute_difference_in_changes_between_members_as_percent_of_their_mean_size": null}, "r²SCAN against HSE06": {"on_each_member's_sign": {"agree": 0, "disagree": 0, "too_close_to_tell": 8}, "on_each_pair's_order": {"agree": 0, "disagree": 0, "too_close_to_tell": 28}, "mean_difference": -0.002, "mean_absolute_difference_as_percent_of_the_mean_size": null, "mean_absolute_difference_in_changes_between_members_as_percent_of_their_mean_size": null}, "PBEsol against HSE06": {"on_each_member's_sign": {"agree": 0, "disagree": 0, "too_close_to_tell": 8}, "on_each_pair's_order": {"agree": 0, "disagree": 0, "too_close_to_tell": 28}, "mean_difference": 0.000875, "mean_absolute_difference_as_percent_of_the_mean_size": null, "mean_absolute_difference_in_changes_between_members_as_percent_of_their_mean_size": null}}}]}